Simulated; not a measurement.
{"material": "P6₃/m Si₃N₄(10-10) on Pnma GdScO₃(001)", "family": "junctions of semiconductors and insulators", "design": {"substrate": "GdScO3", "film": "Si3N4", "fit": 1}, "method": "One abrupt interface between two stoichiometric slabs in vacuum, at 0 K, with the film strained to the substrate. Indices are on the axes of each space group's standard setting. Each crystal was relaxed beforehand in r²SCAN+rVV10 in VASP. The learned potential PET-MAD ranked its faces and endings, and with D3 chose the arrangement, and but for magnetic metals and some other magnets set the film's thinning and inner displacements and each slab's far face, which DFT holds as they are. r²SCAN+rVV10 in our DFT code (PAW, 480 eV, dipole correction) relaxed up to 6 Å on each side of the interface, and the same atoms of each slab alone, for up to three pairs of endings. The values are those of the pair with the highest work of separation less the cost of its two cuts, which is the potential's less what the bare slabs gain in DFT. Band edges are those of the unstrained bulk crystals in HSE06, plus any spin–orbit shift from r²SCAN in VASP, lined up by the atoms' potentials in each slab's middle, and followed to the interface along any field there.", "check_against_measurements": {"summary": "The valence offsets were compared with published measurements on 103 pairs, whatever face was measured, and the conduction offsets on 40, many of them derived from measured gaps. They were 0.91 and 0.93 eV off (root mean square). Half of the valence offsets were within 0.38 eV, but 19 missed by over 1 eV, and the worst by 3.9 eV. Sorted afterwards, those with a face that is said to be made neutral by a partly filled plane, or with a warning of a field, did no better than predicting no change, and those with a gap of over 6 eV were about 1.2 eV off. The work and the dipole are unchecked. About a fifth of the library was added after this comparison: most of its magnets, ordered alloys and semimetals, every crystal of over 24 atoms, and those with Pr, Nd or a noble gas.", "properties": {"valence offset": {"bar": "missed, with a mean error in a change of 0.92 eV, against a bar of 0.35 and 1.76 for predicting no change", "least_change_taken_as_resolved": "0.95 eV"}, "conduction offset": {"bar": "missed, with a mean error in a change of 0.70 eV, against a bar of 0.35 and 1.42 for predicting no change", "least_change_taken_as_resolved": "0.95 eV"}}}, "known_limit": "Where our DFT code holds a lanthanide's 4f shell in the core, it uses pslibrary's PAW files with an added f projector. That projector was set by agreement with VASP, so a repeat in VASP isn't wholly independent.", "warnings": ["The 4f electrons of Gd are held in the core, as for a trivalent atom, by pslibrary's PAW files with an added f projector that was set by agreement with VASP.", "Nothing tests how far the two crystals would react in time, or whether this interface could be grown. Other faces, endings or oxygen contents can give very different values."], "caution": "Some of these results are doubtful; see the notes after them.", "substrate": {"formula": "GdScO3", "space_group": "Pnma", "lattice_lengths_A": [5.74, 7.91, 5.451], "face": "(001)", "cells_in_the_ending": 1, "outer_planes_before_relaxing": "O₂, O at 0.4 Å, Gd₂Sc₂ at 1.0 Å, O at 1.7 Å", "on_the_relaxed_bare_face": "each element's outermost atom lies at a depth of 0.0 Å for O, 0.5 Å for Gd and 0.8 Å for Sc", "hse06_gap_eV": 6.28, "r2scan_rvv10_gap_without_spin_orbit_coupling_eV": 5.03, "spin_orbit_coupling_included": true, "bare_ionisation_energy_eV": 6.42, "bare_electron_affinity_eV": 0.14}, "film": {"formula": "Si3N4", "space_group": "P6_3/m", "lattice_lengths_A": [7.597, 7.597, 2.903], "face": "(10-10)", "cells_in_the_ending": 1, "outer_planes_before_relaxing": "Si, N₃ at 0.6 Å, Si at 1.1 Å, Si at 1.5 Å", "on_the_relaxed_bare_face": "each element's outermost atom lies at a depth of 0.0 Å for N and 0.2 Å for Si", "note": "The lattice lengths are the unstrained crystal's, and the bare levels the strained film's.", "hse06_gap_eV": 5.79, "r2scan_rvv10_gap_without_spin_orbit_coupling_eV": 4.97, "spin_orbit_coupling_included": false, "bare_ionisation_energy_eV": 6.94, "bare_electron_affinity_eV": 1.15}, "fit": "2 cells of Si₃N₄(10-10) on 1 of GdScO₃(001), with [0001] along [100], in 45.4 Å² and 154 atoms; the film is strained by +4.1% and −1.1% in the plane and −1.4% along its normal", "values": {"valence_offset_eV": 1.68, "conduction_offset_eV": 1.18, "work_of_separation_J_per_m2": 2.37, "shortest_distance_across_A": 1.65, "interface_dipole_eV": 2.19, "alignment": "staggered (type II), with the lower conduction edge in GdScO₃ and the higher valence edge in Si₃N₄"}, "standard_errors": {}, "definitions": {"valence_offset_eV": "The film's valence edge less the substrate's.", "conduction_offset_eV": "The film's conduction edge less the substrate's.", "work_of_separation_J_per_m2": "The energy to part the interface into two relaxed slabs, with the film still strained.", "shortest_distance_across_A": "The shortest distance between an atom of the substrate and one of the film.", "interface_dipole_eV": "How far joining raises the film's levels against the substrate's, from where a common vacuum level puts them."}, "search": ["the learned potential PET-MAD, with D3's dispersion, relaxed 32 placings, and has a work of separation of 2.40 J/m² for this one", "GdScO₃ ends, before relaxing and in one cell of its face, in O₂, O at 0.4 Å, Gd₂Sc₂ at 1.0 Å, O at 1.7 Å", "Si₃N₄ ends, before relaxing and in one cell of its face, in Si, N₃ at 0.6 Å, Si at 1.1 Å, Si at 1.5 Å", "the potential has no spin, and was given Y in place of Gd"], "other_endings": [], "bonding": "shortest distance across 1.65 Å (Si–O, the film's atom first); contacts within 1.17 times their covalent radii and 0.7 Å of both atoms' shortest: Si–O 4.4 per nm² at 1.65–1.66 Å, N–Sc 4.4 per nm² at 2.16–2.71 Å, N–Gd 2.2 per nm² at 2.44 Å", "structure": {"cell_A": [[5.74, 0.0, 0.0], [0.0, 7.91, 0.0], [0.0, 0.0, 50.4]], "symbols": "O O O Gd Sc Sc Gd O O O O O O Gd Sc Sc Gd O O O O O O Gd Sc Sc Gd O O O O O O Gd Sc Sc Gd O O O O O O Gd Sc Sc Gd O O O O O O Gd Sc Sc Gd O O O O O O Gd Sc Sc Gd O O O Si N N N Si Si N N Si Si N N N Si Si N N N Si Si N N Si Si N N N Si Si N N N Si Si N N Si Si N N N Si Si N N N Si Si N N Si Si N N N Si Si N N N Si Si N N Si Si N N N Si Si N N N Si Si N N Si Si N N N Si", "substrate_atoms": 70, "positions_from_the_learned_potential_A": [[2.09, 3.77, 6.62], [2.09, 0.19, 6.63], [0.33, 5.93, 6.88], [3.09, 1.98, 7.35], [0.23, 7.87, 7.4], [0.22, 4.0, 7.4], [2.61, 5.93, 7.4], [5.37, 1.98, 7.67], [4.08, 4.5, 8.47], [4.08, 7.36, 8.47], [1.09, 4.39, 9.16], [1.09, 7.46, 9.15], [2.53, 1.98, 9.42], [5.37, 5.93, 9.93], [2.91, 7.89, 10.1], [2.91, 3.97, 10.1], [0.37, 1.98, 10.21], [3.21, 5.93, 10.8], [4.62, 3.38, 11.14], [4.62, 0.58, 11.14], [1.76, 3.44, 11.75], [1.76, 0.51, 11.75], [0.3, 5.93, 12.12], [3.23, 1.98, 12.7], [0.0, 0.0, 12.8], [0.0, 3.95, 12.8], [2.51, 5.93, 12.89], [5.44, 1.98, 13.48], [3.98, 4.47, 13.84], [3.98, 7.4, 13.84], [1.11, 4.47, 14.48], [1.11, 7.4, 14.48], [2.57, 1.98, 14.84], [5.38, 5.93, 15.42], [2.87, 0.0, 15.52], [2.87, 3.95, 15.52], [0.36, 1.98, 15.62], [3.17, 5.93, 16.2], [4.63, 3.44, 16.56], [4.63, 0.51, 16.56], [1.76, 3.44, 17.21], [1.76, 0.51, 17.21], [0.3, 5.93, 17.57], [3.23, 1.98, 18.15], [0.0, 0.0, 18.25], [0.0, 3.95, 18.25], [2.51, 5.93, 18.35], [5.44, 1.98, 18.93], [3.98, 4.47, 19.29], [3.98, 7.4, 19.29], [1.16, 4.61, 19.91], [1.13, 7.45, 19.97], [2.61, 1.94, 20.36], [5.5, 6.08, 21.06], [2.94, 7.82, 20.96], [2.9, 4.04, 20.94], [0.36, 1.93, 20.98], [3.35, 5.9, 21.75], [4.7, 3.37, 22.06], [4.74, 0.42, 21.76], [1.66, 3.33, 22.4], [2.05, 0.08, 23.02], [5.74, 5.92, 23.47], [3.28, 1.94, 23.25], [0.61, 7.86, 24.56], [0.21, 3.89, 23.63], [3.61, 6.56, 24.06], [1.25, 2.29, 24.68], [4.29, 3.2, 24.69], [4.53, 0.5, 24.35], [5.52, 3.05, 43.56], [1.21, 6.83, 43.78], [1.21, 3.9, 43.57], [5.52, 1.41, 43.52], [1.21, 0.42, 43.11], [1.21, 5.58, 42.72], [5.52, 5.38, 41.76], [1.21, 0.42, 41.36], [5.52, 0.39, 40.4], [5.52, 5.25, 40.03], [1.21, 4.37, 39.6], [5.52, 1.88, 39.48], [5.52, 6.87, 39.38], [1.21, 2.73, 38.98], [5.52, 7.07, 37.65], [1.21, 2.92, 37.26], [1.22, 0.01, 37.16], [5.52, 5.43, 37.02], [1.22, 4.54, 36.59], [1.21, 1.51, 36.23], [5.52, 1.49, 35.27], [1.22, 4.34, 34.87], [5.52, 4.33, 33.92], [5.52, 1.3, 33.55], [1.21, 0.41, 33.12], [5.52, 5.83, 32.99], [5.52, 2.92, 32.89], [1.21, 6.68, 32.5], [5.52, 3.11, 31.16], [1.21, 6.88, 30.79], [1.22, 3.97, 30.67], [5.53, 1.47, 30.54], [1.23, 0.58, 30.12], [1.21, 5.47, 29.75], [5.54, 5.46, 28.79], [1.26, 0.36, 28.42], [5.53, 0.4, 27.51], [5.54, 5.46, 27.05], [1.2, 4.5, 26.46], [5.54, 2.06, 26.87], [5.57, 7.02, 26.38], [1.26, 2.75, 26.27], [2.65, 3.05, 43.56], [4.08, 6.83, 43.78], [4.08, 3.9, 43.57], [2.65, 1.41, 43.52], [4.08, 0.42, 43.11], [4.08, 5.58, 42.72], [2.65, 5.38, 41.76], [4.08, 0.42, 41.36], [2.65, 0.39, 40.4], [2.65, 5.25, 40.03], [4.08, 4.37, 39.6], [2.65, 1.88, 39.48], [2.65, 6.87, 39.38], [4.08, 2.73, 38.98], [2.65, 7.07, 37.65], [4.08, 2.92, 37.26], [4.09, 0.01, 37.16], [2.65, 5.43, 37.02], [4.09, 4.54, 36.59], [4.08, 1.51, 36.23], [2.65, 1.49, 35.27], [4.09, 4.34, 34.87], [2.65, 4.33, 33.92], [2.65, 1.3, 33.55], [4.08, 0.41, 33.12], [2.65, 5.83, 32.99], [2.65, 2.92, 32.89], [4.08, 6.68, 32.5], [2.65, 3.11, 31.16], [4.08, 6.86, 30.78], [4.08, 3.97, 30.66], [2.66, 1.47, 30.56], [4.09, 0.57, 30.13], [4.08, 5.46, 29.72], [2.62, 5.49, 28.77], [4.09, 0.3, 28.43], [2.69, 0.38, 27.43], [2.61, 5.47, 27.02], [4.07, 4.62, 26.67], [2.74, 2.05, 26.8], [2.6, 7.02, 26.24], [4.15, 2.91, 26.32]], "relaxed_positions_A": [[2.09, 3.77, 6.62], [2.09, 0.19, 6.63], [0.33, 5.93, 6.88], [3.09, 1.98, 7.35], [0.23, 7.87, 7.4], [0.22, 4.0, 7.4], [2.61, 5.93, 7.4], [5.37, 1.98, 7.67], [4.08, 4.5, 8.47], [4.08, 7.36, 8.47], [1.09, 4.39, 9.16], [1.09, 7.46, 9.15], [2.53, 1.98, 9.42], [5.37, 5.93, 9.93], [2.91, 7.89, 10.1], [2.91, 3.97, 10.1], [0.37, 1.98, 10.21], [3.21, 5.93, 10.8], [4.62, 3.38, 11.14], [4.62, 0.58, 11.14], [1.76, 3.44, 11.75], [1.76, 0.51, 11.75], [0.3, 5.93, 12.12], [3.23, 1.98, 12.7], [0.0, 0.0, 12.8], [0.0, 3.95, 12.8], [2.51, 5.93, 12.89], [5.44, 1.98, 13.48], [3.98, 4.47, 13.84], [3.98, 7.4, 13.84], [1.11, 4.47, 14.48], [1.11, 7.4, 14.48], [2.57, 1.98, 14.84], [5.38, 5.93, 15.42], [2.87, 0.0, 15.52], [2.87, 3.95, 15.52], [0.36, 1.98, 15.62], [3.17, 5.93, 16.2], [4.63, 3.44, 16.56], [4.63, 0.51, 16.56], [1.76, 3.44, 17.21], [1.76, 0.51, 17.21], [0.3, 5.93, 17.57], [3.23, 1.98, 18.15], [0.0, 0.0, 18.25], [0.0, 3.95, 18.25], [2.51, 5.93, 18.35], [5.44, 1.98, 18.93], [3.98, 4.47, 19.29], [3.98, 7.4, 19.29], [1.17, 4.57, 19.9], [1.15, 7.46, 19.96], [2.65, 1.94, 20.44], [5.54, 6.07, 21.15], [2.96, 7.81, 20.98], [2.92, 4.05, 20.96], [0.37, 1.94, 21.01], [3.34, 5.9, 21.75], [4.71, 3.42, 22.09], [4.75, 0.4, 21.79], [1.66, 3.44, 22.44], [2.02, 0.05, 23.03], [5.74, 5.93, 23.56], [3.26, 1.93, 23.25], [0.58, 7.82, 24.6], [0.2, 3.89, 23.69], [3.57, 6.52, 24.14], [1.22, 2.29, 24.7], [4.28, 3.19, 24.73], [4.5, 0.49, 24.39], [5.47, 3.04, 43.61], [1.16, 6.82, 43.83], [1.16, 3.89, 43.62], [5.46, 1.4, 43.57], [1.16, 0.41, 43.17], [1.16, 5.57, 42.77], [5.47, 5.37, 41.81], [1.16, 0.41, 41.41], [5.46, 0.38, 40.45], [5.47, 5.24, 40.08], [1.16, 4.36, 39.65], [5.47, 1.87, 39.53], [5.47, 6.86, 39.43], [1.16, 2.72, 39.04], [5.47, 7.06, 37.7], [1.16, 2.91, 37.31], [1.16, 0.0, 37.22], [5.47, 5.42, 37.07], [1.16, 4.53, 36.65], [1.16, 1.5, 36.28], [5.47, 1.49, 35.33], [1.16, 4.33, 34.92], [5.47, 4.32, 33.97], [5.47, 1.29, 33.61], [1.16, 0.4, 33.17], [5.47, 5.82, 33.04], [5.47, 2.91, 32.94], [1.16, 6.67, 32.55], [5.47, 3.1, 31.22], [1.16, 6.87, 30.84], [1.17, 3.96, 30.72], [5.47, 1.46, 30.59], [1.18, 0.57, 30.17], [1.16, 5.46, 29.8], [5.48, 5.44, 28.83], [1.2, 0.35, 28.46], [5.48, 0.39, 27.56], [5.48, 5.45, 27.09], [1.15, 4.49, 26.49], [5.5, 2.04, 26.89], [5.5, 7.0, 26.43], [1.22, 2.74, 26.3], [2.6, 3.04, 43.61], [4.03, 6.82, 43.83], [4.03, 3.89, 43.62], [2.59, 1.4, 43.57], [4.03, 0.41, 43.17], [4.03, 5.57, 42.77], [2.6, 5.37, 41.81], [4.03, 0.41, 41.41], [2.59, 0.38, 40.45], [2.6, 5.24, 40.08], [4.03, 4.36, 39.65], [2.6, 1.87, 39.53], [2.6, 6.86, 39.43], [4.03, 2.72, 39.04], [2.6, 7.06, 37.7], [4.03, 2.91, 37.31], [4.03, 0.0, 37.22], [2.6, 5.42, 37.07], [4.03, 4.53, 36.65], [4.03, 1.5, 36.28], [2.6, 1.49, 35.33], [4.03, 4.33, 34.92], [2.6, 4.32, 33.97], [2.6, 1.29, 33.61], [4.03, 0.4, 33.17], [2.6, 5.82, 33.04], [2.6, 2.91, 32.94], [4.03, 6.67, 32.55], [2.6, 3.1, 31.22], [4.03, 6.85, 30.83], [4.03, 3.96, 30.71], [2.61, 1.46, 30.61], [4.03, 0.56, 30.18], [4.03, 5.45, 29.77], [2.57, 5.47, 28.81], [4.03, 0.3, 28.48], [2.63, 0.38, 27.48], [2.55, 5.46, 27.07], [4.02, 4.61, 26.69], [2.7, 2.04, 26.82], [2.53, 7.01, 26.3], [4.11, 2.9, 26.34]], "largest_force_eV_per_A": 0.018}, "notes_on_the_results": {"warnings": ["Alone, the slab of Si₃N₄ has states deep in its gap, as a face that isn't fully reconstructed does. Its bare levels, the dipole and the work may therefore be far from a real surface's, and so may the line-up where the crystals hardly bond.", "The joined cell has rearranged, moving an atom of O in GdScO₃ by 1.6 Å, and another search could end elsewhere."]}, "run_times": ["structure search with the learned potential PET-MAD and D3 (154 atoms): 398 s on 16 vCPUs (AMD EPYC).", "r²SCAN+rVV10 potentials and edges of a bulk crystal in our DFT code (20 atoms): 10 s on 16 vCPUs (AMD EPYC).", "HSE06 band edges of a bulk crystal in our DFT code (20 atoms): 62 s on 60 vCPUs (AMD EPYC).", "r²SCAN+rVV10 potentials and edges of a bulk crystal in our DFT code (14 atoms): 7 s on 16 vCPUs (AMD EPYC).", "HSE06 band edges of a bulk crystal in our DFT code (14 atoms): 12 s on 16 vCPUs (AMD EPYC).", "r²SCAN+rVV10 relaxation of a slab in our DFT code, 2 runs (70 to 154 atoms): 104 to 1,591 s each on 16 vCPUs (AMD EPYC).", "r²SCAN+rVV10 single point of a slab in our DFT code, 2 runs (70 to 154 atoms): 69 to 999 s each on 16 vCPUs (AMD EPYC, Intel Xeon).", "r²SCAN+rVV10 relaxation of a slab in our DFT code (84 atoms): 75 s on 16 vCPUs (AMD EPYC).", "r²SCAN+rVV10 single point of a slab in our DFT code (84 atoms): 23 s on 16 vCPUs (AMD EPYC)."]}